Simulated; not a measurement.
{"series": "Selective deposition: each precursor on a layer of SiMe₃(NMe₂) [(dimethylamino)trimethylsilane] on W(110), with half a layer of O in threefold hollows (2×1)", "what_changes": "the precursor", "about": "These values are gathered from the members' own records, and the series may have further members that aren't given here. A pair of members is compared in the methods that have both. The methods disagree on it if two put it in opposite orders, each by more than any stated margin, and it's otherwise too close to tell if one is within that margin. Signs are counted likewise. A percentage is null where the mean size is within the margin. Agreement between methods doesn't show that they're right.", "quantities": [{"quantity": "the whole precursor's adsorption energy on the full layer, in eV", "methods_and_checks": ["Plane-wave PAW DFT on slabs in the DFT code. Learned potentials proposed the structures, r²SCAN+rVV10 converged them, and any other method is a single point on those. Energies have no zero-point terms. Each member has the fastest of its searched reactions, by transition-state theory at 250 °C and 10 Pa, so the sort can change along the series. A product can fall back until its by-product leaves, or until a further step uses it up, which is assumed to take a second. An H atom that splits off an arriving molecule on a metal is assumed not to return. The layer is one packing in a small periodic cell, on an ideal slab, and a missing molecule repeats in every cell. A real layer has a range of gaps, and boundaries and dirt, and can spread aside to make room. A co-reactant can also change it, as by hydrolysing a silane's remaining ligands. So these numbers don't say whether a real film grows. No barrier in a layer has been checked against a measurement. Forty cases on layers were searched again, from another seed and with twice the effort. In r²SCAN+rVV10, 76 bound states moved by 0.06 eV on average (5% of the binding), and three were lower by 0.2 to 0.9 eV. 126 reactions' tops moved by 0.15 eV (13% of their mean distance from the gas's level): 12 were lower by 0.2 to 1.3 eV, and 14 higher by 0.2 to 1.0. So the fastest rate at 250 °C moved over a hundredfold on 17 of 75 faces. Both searches share their potentials and their rules for sites, and can miss the same path. These are calculated steps on ideal slabs, and no forecast of whether or where a film grows, even where the methods agree. A rule that we built on such steps called 22 of 50 published cases of selective deposition rightly (44%), where always saying “no selectivity” gets 25."], "members": [{"member": "Hf(NMe₂)₄ [tetrakis(dimethylamido)hafnium]", "r²SCAN+rVV10": -0.91, "rev-vdW-DF2": -0.76, "optB88-vdW": -1.08}, {"member": "HfCl₄ [hafnium tetrachloride]", "r²SCAN+rVV10": -1.77, "rev-vdW-DF2": -1.4, "optB88-vdW": -1.58}, {"member": "MoCl₅ [molybdenum pentachloride]", "note": "No sound bound state of the whole precursor was found, but a pose reacted as DFT relaxed it."}, {"member": "MoO₂Cl₂ [dichlorodioxomolybdenum]", "r²SCAN+rVV10": -2.3, "rev-vdW-DF2": -1.72, "optB88-vdW": -1.84}, {"member": "Ru(EtCp)₂ [bis(ethylcyclopentadienyl)ruthenium]", "r²SCAN+rVV10": -1.09, "rev-vdW-DF2": -0.94, "optB88-vdW": -1.3}, {"member": "Ru(tmm)(CO)₃ [tricarbonyl(trimethylenemethane)ruthenium]", "r²SCAN+rVV10": -0.89, "rev-vdW-DF2": -0.45, "optB88-vdW": -0.44}], "agreement": {"margin": 0.1, "all methods": {"on_each_member's_sign": {"agree": 5, "disagree": 0}, "on_each_pair's_order": {"agree": 9, "disagree": 0, "too_close_to_tell": 1}}, "rev-vdW-DF2 against r²SCAN+rVV10": {"on_each_member's_sign": {"agree": 5, "disagree": 0}, "on_each_pair's_order": {"agree": 9, "disagree": 0, "too_close_to_tell": 1}, "mean_difference": 0.338, "mean_absolute_difference_as_percent_of_the_mean_size": 24.3, "mean_absolute_difference_in_changes_between_members_as_percent_of_their_mean_size": 31.2}, "optB88-vdW against r²SCAN+rVV10": {"on_each_member's_sign": {"agree": 5, "disagree": 0}, "on_each_pair's_order": {"agree": 9, "disagree": 0, "too_close_to_tell": 1}, "mean_difference": 0.144, "mean_absolute_difference_as_percent_of_the_mean_size": 21.3, "mean_absolute_difference_in_changes_between_members_as_percent_of_their_mean_size": 53.3}}}, {"quantity": "the energy of the fastest reaction's top on the full layer, from the reactants, in eV", "methods_and_checks": ["Plane-wave PAW DFT on slabs in the DFT code. Learned potentials proposed the structures, r²SCAN+rVV10 converged them, and any other method is a single point on those. Energies have no zero-point terms. Each member has the fastest of its searched reactions, by transition-state theory at 250 °C and 10 Pa, so the sort can change along the series. A product can fall back until its by-product leaves, or until a further step uses it up, which is assumed to take a second. An H atom that splits off an arriving molecule on a metal is assumed not to return. The layer is one packing in a small periodic cell, on an ideal slab, and a missing molecule repeats in every cell. A real layer has a range of gaps, and boundaries and dirt, and can spread aside to make room. A co-reactant can also change it, as by hydrolysing a silane's remaining ligands. So these numbers don't say whether a real film grows. No barrier in a layer has been checked against a measurement. Forty cases on layers were searched again, from another seed and with twice the effort. In r²SCAN+rVV10, 76 bound states moved by 0.06 eV on average (5% of the binding), and three were lower by 0.2 to 0.9 eV. 126 reactions' tops moved by 0.15 eV (13% of their mean distance from the gas's level): 12 were lower by 0.2 to 1.3 eV, and 14 higher by 0.2 to 1.0. So the fastest rate at 250 °C moved over a hundredfold on 17 of 75 faces. Both searches share their potentials and their rules for sites, and can miss the same path. These are calculated steps on ideal slabs, and no forecast of whether or where a film grows, even where the methods agree. A rule that we built on such steps called 22 of 50 published cases of selective deposition rightly (44%), where always saying “no selectivity” gets 25."], "members": [{"member": "Hf(NMe₂)₄ [tetrakis(dimethylamido)hafnium]", "note": "Hf(NMe₂)₄ → C₈H₂₃HfN₄* + H*, by C–H scission, on the face's metal atoms. Its product has a HfC₈H₂₃N₄ with no bond to the face or the layer. Whether that would stay wasn't calculated.", "r²SCAN+rVV10": -0.23, "rev-vdW-DF2": -0.02, "optB88-vdW": -0.35}, {"member": "HfCl₄ [hafnium tetrachloride]", "note": "[C₂H₆N]* + HfCl₄ → Cl* + [C₂H₆N]HfCl₃*, where the inhibitor's group is in square brackets. Somewhere on its path other bonds changed too, or an inhibitor was pushed up.", "r²SCAN+rVV10": -0.57, "rev-vdW-DF2": -0.27, "optB88-vdW": -0.5}, {"member": "MoCl₅ [molybdenum pentachloride]", "note": "MoCl₅ → MoCl₄* + Cl*.", "r²SCAN+rVV10": -1.62, "rev-vdW-DF2": -0.98, "optB88-vdW": -1.14}, {"member": "MoO₂Cl₂ [dichlorodioxomolybdenum]", "note": "MoO₂Cl₂ → MoO₂Cl* + Cl*.", "r²SCAN+rVV10": -2.16, "rev-vdW-DF2": -1.57, "optB88-vdW": -1.67}, {"member": "Ru(EtCp)₂ [bis(ethylcyclopentadienyl)ruthenium]", "note": "Ru(EtCp)₂ → C₁₄H₁₇Ru* + H*, by C–H scission, on the face's metal atoms.", "r²SCAN+rVV10": 0.36, "rev-vdW-DF2": 0.61, "optB88-vdW": 0.34}, {"member": "Ru(tmm)(CO)₃ [tricarbonyl(trimethylenemethane)ruthenium]", "note": "No attack on the inhibitor was searched, since none of the usual sorts suits it and this precursor. The clean face's reaction Ru(tmm)(CO)₃ → Ru(CO)₃* + tmm* wasn't searched here. The clean face's reaction Ru(tmm)(CO)₃ → C₇H₅O₃Ru* + H*, by C–H scission, on the face's metal atoms wasn't searched here. The products of scission of its Ru–CO bond didn't keep their bonds as DFT relaxed them."}], "agreement": {"margin": 0.1, "all methods": {"on_each_member's_sign": {"agree": 4, "disagree": 0, "too_close_to_tell": 1}, "on_each_pair's_order": {"agree": 10, "disagree": 0}}, "rev-vdW-DF2 against r²SCAN+rVV10": {"on_each_member's_sign": {"agree": 4, "disagree": 0, "too_close_to_tell": 1}, "on_each_pair's_order": {"agree": 10, "disagree": 0}, "mean_difference": 0.398, "mean_absolute_difference_as_percent_of_the_mean_size": 40.3, "mean_absolute_difference_in_changes_between_members_as_percent_of_their_mean_size": 18.7}, "optB88-vdW against r²SCAN+rVV10": {"on_each_member's_sign": {"agree": 5, "disagree": 0}, "on_each_pair's_order": {"agree": 10, "disagree": 0}, "mean_difference": 0.18, "mean_absolute_difference_as_percent_of_the_mean_size": 23.9, "mean_absolute_difference_in_changes_between_members_as_percent_of_their_mean_size": 26.7}}}, {"quantity": "the whole precursor's adsorption energy on the layer with one molecule missing, in eV", "methods_and_checks": ["Plane-wave PAW DFT on slabs in the DFT code. Learned potentials proposed the structures, r²SCAN+rVV10 converged them, and any other method is a single point on those. Energies have no zero-point terms. Each member has the fastest of its searched reactions, by transition-state theory at 250 °C and 10 Pa, so the sort can change along the series. A product can fall back until its by-product leaves, or until a further step uses it up, which is assumed to take a second. An H atom that splits off an arriving molecule on a metal is assumed not to return. The layer is one packing in a small periodic cell, on an ideal slab, and a missing molecule repeats in every cell. A real layer has a range of gaps, and boundaries and dirt, and can spread aside to make room. A co-reactant can also change it, as by hydrolysing a silane's remaining ligands. So these numbers don't say whether a real film grows. No barrier in a layer has been checked against a measurement. Forty cases on layers were searched again, from another seed and with twice the effort. In r²SCAN+rVV10, 76 bound states moved by 0.06 eV on average (5% of the binding), and three were lower by 0.2 to 0.9 eV. 126 reactions' tops moved by 0.15 eV (13% of their mean distance from the gas's level): 12 were lower by 0.2 to 1.3 eV, and 14 higher by 0.2 to 1.0. So the fastest rate at 250 °C moved over a hundredfold on 17 of 75 faces. Both searches share their potentials and their rules for sites, and can miss the same path. These are calculated steps on ideal slabs, and no forecast of whether or where a film grows, even where the methods agree. A rule that we built on such steps called 22 of 50 published cases of selective deposition rightly (44%), where always saying “no selectivity” gets 25."], "members": [{"member": "Hf(NMe₂)₄ [tetrakis(dimethylamido)hafnium]", "r²SCAN+rVV10": -2.96, "rev-vdW-DF2": -2.34, "optB88-vdW": -2.67}, {"member": "HfCl₄ [hafnium tetrachloride]", "r²SCAN+rVV10": -2.26, "rev-vdW-DF2": -1.84, "optB88-vdW": -1.93}, {"member": "MoCl₅ [molybdenum pentachloride]", "r²SCAN+rVV10": -3.75, "rev-vdW-DF2": -3.11, "optB88-vdW": -3.05}, {"member": "MoO₂Cl₂ [dichlorodioxomolybdenum]", "r²SCAN+rVV10": -2.38, "rev-vdW-DF2": -1.87, "optB88-vdW": -1.95}, {"member": "Ru(EtCp)₂ [bis(ethylcyclopentadienyl)ruthenium]", "r²SCAN+rVV10": -1.16, "rev-vdW-DF2": -1.01, "optB88-vdW": -1.33}, {"member": "Ru(tmm)(CO)₃ [tricarbonyl(trimethylenemethane)ruthenium]", "r²SCAN+rVV10": -0.79, "rev-vdW-DF2": -0.66, "optB88-vdW": -0.87}], "agreement": {"margin": 0.1, "all methods": {"on_each_member's_sign": {"agree": 6, "disagree": 0}, "on_each_pair's_order": {"agree": 14, "disagree": 0, "too_close_to_tell": 1}}, "rev-vdW-DF2 against r²SCAN+rVV10": {"on_each_member's_sign": {"agree": 6, "disagree": 0}, "on_each_pair's_order": {"agree": 14, "disagree": 0, "too_close_to_tell": 1}, "mean_difference": 0.412, "mean_absolute_difference_as_percent_of_the_mean_size": 18.6, "mean_absolute_difference_in_changes_between_members_as_percent_of_their_mean_size": 19.9}, "optB88-vdW against r²SCAN+rVV10": {"on_each_member's_sign": {"agree": 6, "disagree": 0}, "on_each_pair's_order": {"agree": 14, "disagree": 0, "too_close_to_tell": 1}, "mean_difference": 0.25, "mean_absolute_difference_as_percent_of_the_mean_size": 15.0, "mean_absolute_difference_in_changes_between_members_as_percent_of_their_mean_size": 29.1}}}, {"quantity": "the energy of the fastest reaction's top on the layer with one molecule missing, from the reactants, in eV", "methods_and_checks": ["Plane-wave PAW DFT on slabs in the DFT code. Learned potentials proposed the structures, r²SCAN+rVV10 converged them, and any other method is a single point on those. Energies have no zero-point terms. Each member has the fastest of its searched reactions, by transition-state theory at 250 °C and 10 Pa, so the sort can change along the series. A product can fall back until its by-product leaves, or until a further step uses it up, which is assumed to take a second. An H atom that splits off an arriving molecule on a metal is assumed not to return. The layer is one packing in a small periodic cell, on an ideal slab, and a missing molecule repeats in every cell. A real layer has a range of gaps, and boundaries and dirt, and can spread aside to make room. A co-reactant can also change it, as by hydrolysing a silane's remaining ligands. So these numbers don't say whether a real film grows. No barrier in a layer has been checked against a measurement. Forty cases on layers were searched again, from another seed and with twice the effort. In r²SCAN+rVV10, 76 bound states moved by 0.06 eV on average (5% of the binding), and three were lower by 0.2 to 0.9 eV. 126 reactions' tops moved by 0.15 eV (13% of their mean distance from the gas's level): 12 were lower by 0.2 to 1.3 eV, and 14 higher by 0.2 to 1.0. So the fastest rate at 250 °C moved over a hundredfold on 17 of 75 faces. Both searches share their potentials and their rules for sites, and can miss the same path. These are calculated steps on ideal slabs, and no forecast of whether or where a film grows, even where the methods agree. A rule that we built on such steps called 22 of 50 published cases of selective deposition rightly (44%), where always saying “no selectivity” gets 25."], "members": [{"member": "Hf(NMe₂)₄ [tetrakis(dimethylamido)hafnium]", "note": "Hf(NMe₂)₄ → its products* (Hf–N parted). It's taken to have no barrier, which DFT didn't test."}, {"member": "HfCl₄ [hafnium tetrachloride]", "note": "HfCl₄ → HfCl₃* + Cl*.", "r²SCAN+rVV10": -2.16, "rev-vdW-DF2": -1.78, "optB88-vdW": -1.93}, {"member": "MoCl₅ [molybdenum pentachloride]", "note": "MoCl₅ → its products* (Mo–Cl parted). It's taken to have no barrier, which DFT didn't test."}, {"member": "MoO₂Cl₂ [dichlorodioxomolybdenum]", "note": "MoO₂Cl₂ → its products* (Mo–O parted). It's taken to have no barrier, which DFT didn't test."}, {"member": "Ru(EtCp)₂ [bis(ethylcyclopentadienyl)ruthenium]", "note": "Ru(EtCp)₂ → C₁₄H₁₇Ru* + H*, by C–H scission, on the face's metal atoms.", "r²SCAN+rVV10": -0.41, "rev-vdW-DF2": -0.21, "optB88-vdW": -0.42}, {"member": "Ru(tmm)(CO)₃ [tricarbonyl(trimethylenemethane)ruthenium]", "note": "Ru(tmm)(CO)₃ → Ru(tmm)(CO)₂* + CO*. Its top is a constrained structure, and no saddle. Somewhere on its path other bonds changed too, or an inhibitor was pushed up.", "r²SCAN+rVV10": -0.41, "rev-vdW-DF2": -0.14, "optB88-vdW": -0.37}], "agreement": {"margin": 0.1, "all methods": {"on_each_member's_sign": {"agree": 3, "disagree": 0}, "on_each_pair's_order": {"agree": 2, "disagree": 0, "too_close_to_tell": 1}}, "rev-vdW-DF2 against r²SCAN+rVV10": {"on_each_member's_sign": {"agree": 3, "disagree": 0}, "on_each_pair's_order": {"agree": 2, "disagree": 0, "too_close_to_tell": 1}, "mean_difference": 0.283, "mean_absolute_difference_as_percent_of_the_mean_size": 28.5, "mean_absolute_difference_in_changes_between_members_as_percent_of_their_mean_size": 10.3}, "optB88-vdW against r²SCAN+rVV10": {"on_each_member's_sign": {"agree": 3, "disagree": 0}, "on_each_pair's_order": {"agree": 2, "disagree": 0, "too_close_to_tell": 1}, "mean_difference": 0.0867, "mean_absolute_difference_as_percent_of_the_mean_size": 9.4, "mean_absolute_difference_in_changes_between_members_as_percent_of_their_mean_size": 13.7}}}]}